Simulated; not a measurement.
{"subject": "Segregation of Al to the (11-22)[1-100] symmetric tilt boundary of Ru (hcp)", "series": ["Guests at the (11-22)[1-100] symmetric tilt boundary of Ru (hcp), in which the guest changes", "Al at the grain boundaries of Ru (hcp), in which the boundary changes", "Al at the (11-22)[1-100] symmetric tilt boundary of hcp metals, in which the host changes"], "method": "Plane-wave PAW r²SCAN, at a cutoff of 450 eV, with no spin–orbit coupling, zero-point energy or entropy. The periodic cell has 176 sites and one guest for every 0.95 nm² of the boundary, 10.1 Å from its images. Its size is fixed, and its second boundary, whose atoms are held, is 12.7 Å away. The learned potential PET-MAD proposed forms at the boundary from 19 starts. r²SCAN relaxed 4 of those forms, mostly the likeliest to be lowest. The perfect crystal, in a cell of 96 sites, was searched likewise. The starts had the guest both on sites and in holes, and an atom that it replaces goes to the perfect crystal. A guest beside a vacancy wasn't tried, and a large one may lie lower there. Relaxations ran to 0.015 eV/Å, looser than the program's default, on 4 k-points with a Gaussian smearing of 0.25 eV. Each energy is a single point on 25 k-points, at a smearing of 0.15 eV, with a search for lower electronic states, extrapolated to no smearing. In those the program solves a few k-points and interpolates to the rest, which isn't its default, and the search's trials take a coarser mesh. The other cells' meshes are about as dense. The other methods are such single points on r²SCAN's lowest structures, scaled to their own volume of Ru: PBEsol (360 eV, lengths × 0.9954) and RPBE (360 eV, lengths × 1.0116). Neighbours are an element's atoms up to 1.25 times as far as its nearest. A segregation energy is a form's energy less that of the guest's lowest form in the perfect crystal, so a negative one means that the boundary binds it. Whether the guest would dissolve or precipitate isn't tested.", "known_errors": "In our tests on 14 cases in metals, twice the area moved the lowest segregation energy by 0.04 eV on average (6% of the mean size, and at most 0.20 eV), and the change in the work of separation by 0.05 eV on average (5% of the mean size, and at most 0.39 eV). Harder searches on other potentials found a form over 0.05 eV lower, in the bulk or at the boundary, in none of 40 random cases, and on the faces in 1 of 40.", "lab_check": "This sort missed its lab check, of segregation energies in metals. Differences between guests' enthalpies in one metal were off by 0.43 eV, or 139% of their measured size. The median of three of our higher-energy boundaries stood for a polycrystal. Ours is the lowest site's energy at 0 K, while a measurement is made hot, and averages over many sites.", "clean_boundary": {"method": "r²SCAN", "crystal": "hcp", "disorientation_deg": 64.8, "energy_J_m2": 0.768, "excess_volume_A": 0.13, "work_of_separation_J_m2": 6.07, "roomiest_hole_radius_A": 2.03, "roomiest_hole_radius_in_the_bulk_A": 1.89, "repeat_in_coincidence_cells": 1, "found_by": "A search of 2,347 trials on interatomic potentials, ranked by the learned PET-MAD, varied the grains' slide, the boundary's number of atoms and its repeat, at the crystal's composition. r²SCAN relaxed the lowest candidates, and this is the lowest of those that ended soundly, or the simplest that ties with it."}, "in_the_perfect_crystal": [{"form": "in place of Ru", "r²SCAN": {"site_without_the_guest": {"neighbours": "12 Ru at a mean 2.67 Å", "Voronoi_volume_A3": 13.5}, "guest_to_neighbours_A": {"Ru": [2.67, 2.67, 2.67, 2.67, 2.67, 2.67, 2.72, 2.72, 2.72, 2.72, 2.72, 2.72]}, "guest_Voronoi_volume_A3": 13.8, "largest_move_of_the_host_A": 0.03, "guest_Bader_charge_e": 2.05}}], "at_the_boundary": [{"form": "in place of Ru, on the plane (the roomiest site)", "such_places_per_nm2": 8.46, "r²SCAN": {"site_without_the_guest": {"neighbours": "12 Ru at a mean 2.71 Å", "Voronoi_volume_A3": 14.2}, "guest_to_neighbours_A": {"Ru": [2.63, 2.71, 2.72, 2.72, 2.72, 2.73, 2.73, 2.73, 2.73, 2.74, 2.79, 2.79]}, "guest_Voronoi_volume_A3": 14.6, "largest_move_of_the_host_A": 0.04, "guest_Bader_charge_e": 1.96}}, {"form": "in place of Ru, 1.2 Å from the plane", "such_places_per_nm2": 16.92, "r²SCAN": {"site_without_the_guest": {"neighbours": "11 Ru at a mean 2.66 Å", "Voronoi_volume_A3": 13.8}, "guest_to_neighbours_A": {"Ru": [2.53, 2.63, 2.63, 2.66, 2.68, 2.68, 2.69, 2.69, 2.69, 2.73, 2.78]}, "guest_Voronoi_volume_A3": 14.1, "largest_move_of_the_host_A": 0.04, "guest_Bader_charge_e": 2.02}}, {"form": "in place of Ru, 2.3 Å from the plane", "such_places_per_nm2": 16.92, "r²SCAN": {"site_without_the_guest": {"neighbours": "12 Ru at a mean 2.68 Å", "Voronoi_volume_A3": 13.6}, "guest_to_neighbours_A": {"Ru": [2.64, 2.67, 2.67, 2.67, 2.68, 2.69, 2.71, 2.71, 2.73, 2.74, 2.75, 2.75]}, "guest_Voronoi_volume_A3": 13.9, "largest_move_of_the_host_A": 0.04, "guest_Bader_charge_e": 2.03}}, {"form": "in place of Ru, 3.5 Å from the plane (the tightest site)", "such_places_per_nm2": 16.92, "r²SCAN": {"site_without_the_guest": {"neighbours": "12 Ru at a mean 2.67 Å", "Voronoi_volume_A3": 13.4}, "guest_to_neighbours_A": {"Ru": [2.64, 2.65, 2.66, 2.67, 2.67, 2.68, 2.68, 2.69, 2.69, 2.71, 2.75, 2.76]}, "guest_Voronoi_volume_A3": 13.7, "largest_move_of_the_host_A": 0.04, "guest_Bader_charge_e": 2.06}}], "cohesion": {"method": "The cell is parted at the weakest cut that was found for the clean boundary (others may be as weak) by 13 Å of vacuum, with a dipole correction, and relaxed. The change in the work of separation is the guest's energy on the faces less that in its lowest form at the boundary (Rice and Wang's measure), so a positive one strengthens it and a negative one embrittles it. This is ideal brittle parting, with no plasticity, and it matters only as far as the guest gathers there. r²SCAN relaxed 3 of the potential's forms on the faces.", "lab_check": "This sort passed its lab check, of the sign of a guest's effect on cohesion in metals. Most of those measurements are loose, and the size of the change is unchecked.", "doubts": ["Some of these results are doubtful; see the notes after them."], "with_the_guest_in_its_lowest_form_on_or_just_under_either_face": {"form": "in place of Ru, in the outermost plane of a face", "r²SCAN": {"site_without_the_guest": {"neighbours": "7 Ru at a mean 2.61 Å"}, "guest_to_neighbours_A": {"Ru": [2.62, 2.64, 2.64, 2.64, 2.65, 2.69, 2.71]}, "largest_move_of_the_host_A": 0.06, "guest_Bader_charge_e": 1.47, "change_in_work_function_eV": -0.05, "segregation_energy_eV": -1.2}, "change_in_work_of_separation_eV_per_guest": {"r²SCAN": -0.89, "PBEsol": -0.98, "RPBE": -0.74}, "at_this_coverage": {"r²SCAN": {"J_m2": -0.15, "percent_of_the_clean_work": -2.5}}, "agreement": "The methods agree on the sign. In r²SCAN, PBEsol and RPBE it lowers the work of separation of the boundary. They span 0.24 eV, or 24% of the largest."}, "with_the_guest_left_where_that_cut_finds_it": "the same form", "notes_on_the_results": {"doubts": ["In r²SCAN, on the faces, the cell without the guest is magnetic, which may be an artefact."]}}, "structure": {"about": "The lowest form at the boundary, relaxed in r²SCAN, in Å, from the guest outwards. The boundary is normal to z.", "cell": [[9.367, 5.048, 0.0], [0.0, 10.095, 0.0], [0.0, 0.0, 25.381]], "atoms": "Al 0.00 0.00 0.00; Ru -0.85 -2.49 0.00; Ru 1.51 1.87 1.26; Ru 1.51 1.87 -1.26; Ru -0.02 -1.38 -2.34; Ru -0.02 -1.39 2.34; Ru -0.85 1.16 -2.32; Ru -0.85 1.16 2.32; Ru 2.33 -0.67 -1.26; Ru 2.33 -0.67 1.26; Ru -0.84 2.61 0.00; Ru -2.41 -0.67 1.24; Ru -2.41 -0.67 -1.24; Ru 1.50 -3.19 1.25; Ru 1.50 -3.19 -1.25; Ru 1.51 0.43 3.50; Ru 1.51 0.43 -3.50; Ru -3.18 1.87 -1.25; Ru -3.18 1.87 1.25; Ru -0.03 3.66 2.31; Ru -0.03 3.66 -2.31; Ru 3.84 -2.45 0.00; Ru -0.84 -3.90 -2.33; Ru -0.84 -3.90 2.33; Ru 3.84 1.16 -2.32; Ru 3.84 1.16 2.32; Ru 3.85 2.60 0.00; Ru 4.67 0.07 0.00; Ru -3.18 -3.19 1.25; Ru -3.18 -3.19 -1.25; Ru 2.30 -2.09 -3.51; Ru 2.30 -2.09 3.51; Ru -0.83 -0.29 4.62; Ru -0.83 -0.29 -4.62; Ru -2.38 -2.09 3.51; Ru -2.38 -2.09 -3.51; Ru -3.17 0.43 -3.50; Ru -3.17 0.43 3.50; Ru -0.03 -4.98 0.00; Ru 2.31 4.39 -1.25; Ru 2.31 4.39 1.25; Ru 2.30 2.95 3.51; Ru 2.30 2.95 -3.51; Ru -0.04 2.23 4.63; Ru -0.05 2.23 -4.63; Ru -2.39 2.95 3.51; Ru -2.39 2.95 -3.51; Ru 4.65 -1.37 -2.32; Ru 4.65 -1.37 2.32; Ru -0.05 -2.81 4.61; Ru -0.05 -2.81 -4.61; Ru 3.86 -0.29 4.62; Ru 3.86 -0.29 -4.63; Ru 1.51 -1.03 -5.78; Ru 1.51 -1.02 5.78; Ru -2.37 -5.70 1.25; Ru -2.38 -5.71 -1.25; Ru 4.67 3.68 -2.32; Ru 4.67 3.68 2.32; Ru 2.29 1.50 5.78; Ru 2.29 1.49 -5.78; Ru -2.39 1.50 -5.78; Ru -2.39 1.50 5.78; Ru -3.17 -4.62 -3.51; Ru -3.17 -4.63 3.51; Ru 1.51 5.47 3.50; Ru 1.51 5.47 -3.50; Ru -3.17 -1.03 -5.78; Ru -3.17 -1.03 5.78; Ru 4.65 5.12 0.00; Ru 4.63 2.23 -4.63; Ru 4.64 2.23 4.62; Ru -0.05 0.78 6.90; Ru -0.05 0.78 -6.91; Ru -0.83 -5.34 4.62; Ru -0.83 -5.34 -4.62; Ru 2.30 -3.55 5.78; Ru 2.29 -3.55 -5.79; Ru -0.83 -1.74 6.91; Ru -0.83 -1.74 -6.91; Ru -2.39 -3.55 5.78; Ru -2.39 -3.55 -5.79; Ru 1.51 4.02 5.78; Ru 1.51 4.01 -5.78; Ru 3.84 6.20 -2.32; Ru 3.84 6.20 2.33; Ru 3.86 4.76 4.62; Ru 3.86 4.76 -4.62; Ru -0.83 3.31 6.91; Ru -0.83 3.31 -6.91; Ru 3.85 -1.74 6.91; Ru 3.85 -1.74 -6.91; Ru -0.04 -4.26 6.91; Ru -0.04 -4.26 -6.91; Ru 4.64 0.78 6.91; Ru 4.64 0.78 -6.91; Ru 2.29 0.05 -8.07; Ru 2.30 0.05 8.07; Ru -2.39 0.05 -8.07; Ru -2.39 0.05 8.07; Ru 1.51 -2.48 8.06; Ru 1.51 -2.48 -8.07; Ru 3.85 3.31 6.91; Ru 3.85 3.31 -6.91; Ru 1.51 2.57 8.07; Ru 1.51 2.57 -8.07; Ru -3.17 -6.07 5.78; Ru -3.17 -6.07 -5.78; Ru -3.17 -2.48 -8.07; Ru -3.17 -2.48 8.07; Ru -3.17 2.57 8.07; Ru -3.17 2.57 -8.07; Ru -0.04 -0.67 9.18; Ru -0.04 -0.67 -9.19; Ru -0.83 1.85 9.18; Ru -0.83 1.85 -9.19; Ru -0.83 -3.20 9.18; Ru -0.83 -3.20 -9.18; Ru -2.39 -5.00 8.07; Ru -2.39 -5.00 -8.07; Ru 4.64 7.28 -4.63; Ru 4.64 7.28 4.63; Ru 2.29 5.10 -8.07; Ru 2.29 5.10 8.07; Ru 3.85 1.85 9.18; Ru 3.85 1.85 -9.19; Ru 4.64 5.83 6.91; Ru 4.64 5.83 -6.91; Ru -0.04 4.37 9.19; Ru -0.04 4.37 -9.19; Ru 4.64 -0.67 9.18; Ru 4.64 -0.67 -9.19; Ru 1.49 1.13 10.36; Ru 1.49 1.13 -10.36; Ru 2.31 -1.39 10.37; Ru 2.31 -1.40 -10.37; Ru -2.37 -1.40 10.37; Ru -2.37 -1.40 -10.37; Ru -3.19 1.13 10.37; Ru -3.19 1.13 -10.37; Ru 1.49 -3.92 10.36; Ru 4.64 4.37 9.18; Ru 1.49 -3.92 -10.37; Ru 4.64 4.37 -9.19; Ru 2.31 3.65 10.37; Ru 2.31 3.65 -10.37; Ru -2.37 3.65 10.37; Ru -2.37 3.65 -10.37; Ru -0.84 0.42 11.44; Ru -0.84 0.42 -11.44; Ru -3.19 -3.92 10.36; Ru -3.19 -3.92 -10.37; Ru -0.04 -2.11 11.44; Ru -0.04 -2.11 -11.44; Ru -0.04 2.94 11.44; Ru -0.04 2.94 -11.44; Ru 3.84 0.42 11.44; Ru 3.84 0.42 -11.44; Ru 3.85 6.90 -9.18; Ru 3.85 6.90 9.18; Ru -0.84 -4.63 11.44; Ru -0.84 -4.63 -11.44; Ru 4.65 -2.11 11.44; Ru 4.65 -2.11 -11.44; Ru 4.65 2.94 11.44; Ru 4.65 2.94 -11.44; Ru 1.49 -0.31 12.69; Ru 2.31 2.21 12.69; Ru -3.19 -0.31 12.69; Ru -2.37 2.21 12.69; Ru 2.31 -2.84 12.69; Ru -2.37 -2.84 12.69; Ru 3.84 5.47 11.44; Ru 3.84 5.47 -11.44; Ru 1.49 4.73 12.69; Ru -3.19 -5.36 12.69"}, "run_times": ["relaxations with the learned potential PET-MAD, which propose the guest's sites, 3 runs (96 to 176 atoms): 134 to 367 s each on 16 vCPUs (AMD EPYC).", "r²SCAN relaxation, 4 runs (96 to 176 atoms): 79 to 445 s each on 8 vCPUs (AMD EPYC).", "r²SCAN single point, with a search for lower electronic states, in the DFT code, 2 runs (96 atoms): 659 to 691 s each on 8 vCPUs (AMD EPYC).", "PBEsol stresses of the perfect crystal, for its lattice, in the DFT code (2 atoms): 13 s on 16 vCPUs (AMD EPYC).", "PBEsol single point, with a search for lower electronic states, in the DFT code, 2 runs (96 atoms): 295 to 441 s each on 8 vCPUs (AMD EPYC).", "RPBE stresses of the perfect crystal, for its lattice, in the DFT code (2 atoms): 13 s on 16 vCPUs (AMD EPYC).", "RPBE single point, with a search for lower electronic states, in the DFT code, 2 runs (96 atoms): 255 to 530 s each on 8 vCPUs (AMD EPYC).", "r²SCAN relaxation, 7 runs (176 to 177 atoms): 11 to 188 s each on one H200.", "r²SCAN relaxation, 3 runs (176 atoms): 122 to 311 s each on 16 vCPUs (AMD EPYC, Intel Xeon).", "r²SCAN single point, with a search for lower electronic states, in the DFT code, 3 runs (176 atoms): 58 to 324 s each on one H200.", "r²SCAN single point, with a search for lower electronic states, in the DFT code, 4 runs (176 atoms): 1,514 to 2,131 s each on 16 vCPUs (AMD EPYC, Intel Xeon).", "PBEsol single point, with a search for lower electronic states, in the DFT code (176 atoms): 915 s on 16 vCPUs (AMD EPYC).", "PBEsol single point, with a search for lower electronic states, in the DFT code, 3 runs (176 atoms): 25 to 26 s each on one H200.", "RPBE single point, with a search for lower electronic states, in the DFT code (176 atoms): 596 s on 16 vCPUs (Intel Xeon).", "RPBE single point, with a search for lower electronic states, in the DFT code, 3 runs (176 atoms): 29 to 35 s each on one H200.", "r²SCAN relaxation, in which at least one calculation stopped for want of memory: 288 s on 16 vCPUs (AMD EPYC)."]}